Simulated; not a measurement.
{"reaction": "WO2Cl2 + H2 → W(OH)2Cl2", "what": "[3+2] addition in the gas: the H–H bond of H2 splits between two oxo ligands, which reduces the W.", "about": "One reaction of two uncharged molecules in the gas. The first is a precursor for atomic layer or chemical vapour deposition, a fragment of one or the product of its earlier exchanges, and the other a co-reactant, etchant, by-product or radical that it may meet. Such reactions run where doses overlap, and are only analogues of those on a surface. The reaction was listed by rule, so the same pair may react faster in another way, and its molecules may never have been made. Each is taken as a monomer, though some, such as BH3 and many of Al's, dimerise. Formulas show which atoms are joined, and no multiple bonds.", "method": {"program": "PySCF 2.15.1, in Gaussian basis sets with density fitting. Elements beyond Kr have scalar-relativistic core potentials, and lighter ones no relativity.", "search": "The learned potential OrbMol-v2 searched each molecule's shapes, conformers and spins. It sought the path from random guesses with the bonds half made, and by drawing the free molecules together, and followed each saddle down on both sides. Isomers of one complex are taken to interconvert freely.", "structures": "The lowest few forms of each molecule and the lowest path's saddles were relaxed in ωB97X-D3(BJ), in def2-TZVP with def2-SVP on C and H. So were that path's intermediates, and the reactants' complex and the deepest one where the potential binds them by over 34 kJ/mol, in one whole spin. That functional also gave the harmonic vibrations (by finite differences), the dipoles, the Mayer bond orders and the Hirshfeld charges, whose free atoms are spherical, spin-restricted Hartree–Fock ones.", "energies": "Single points on those structures in def2-TZVPD, with no counterpoise correction. ωB97M-V is the main method, and each molecule has the spin that is lowest in it. Open shells are unrestricted, and so is a singlet saddle, pair's complex or molecule with a partly filled d shell, where ωB97X-D3(BJ) finds that lower. Those states were tested for stability only in that functional, from which the others start. The d⁰ molecules of Cr, Ru and Os were tested too, unless a doubt says otherwise, but are taken as open shells only where all four functionals prefer that by 8 kJ/mol or more, since exact exchange favours it. Other singlet molecules are restricted and untested. r²SCAN has no exact exchange, and usually puts barriers too low. Spin–orbit coupling is left out, but for the levels of free O, OH and halogen atoms, which are from separate first-order PBE0 runs in our DFT code.", "CCSD(T)": "On restricted Hartree–Fock orbitals with a frozen core, in def2-TZVPP, plus MP2's change on going to def2-QZVPP. It isn't extrapolated to a complete basis. Transition metals' outer s and p shells, and the d shells of Ga to Br and In to I, are correlated in these valence bases with no counterpoise correction, which overbinds their saddles and complexes (by up to 26 kJ/mol, or 39%, in a few tests in MP2).", "thermal_terms": "Ideal gases at 1 bar, of rigid rotors with unscaled harmonic vibrations, each in one conformer. The entropy of modes under about 100 cm⁻¹ is damped by Grimme's formula. All the methods share these terms.", "rates": "Transition-state theory from the free reactants over each saddle, with Eckart's tunnelling. That is in series with their meeting, as hard spheres 5 Å across, and with the products' parting, by detailed balance with such a meeting (or for a single product, with its falling apart at kT/h). They're forward rates, in the limit of high pressure, with any complex in a steady state. An error of 10 kJ/mol changes one eightfold at 300 °C. The shared entropies' error can be tenfold too, and isn't in the spread."}, "known_errors": ["Against measurements on small molecules, ωB97M-V missed three of our five marks. Its reaction enthalpies are off by 7 kJ/mol on average (8%) in 27 cases with no transition metal, which passed, and by 20 (24%) in 14 with one, which missed. Its 16 rates of abstraction are off threefold on average, which passed. Its 12 other rates are off twentyfold, and their changes between like cases by 106%, which missed. The worst are its only two of transition metals: Ti(NMe2)4 with NH3 is ten million times too slow, for no known reason, and Fe(CO)4 with H2, which changes spin, 20,000 times too fast. Its 20 activation energies are off by 7 kJ/mol (42%), which missed. In that order CCSD(T), which lacks that Ti case, is off by 6%, 16%, elevenfold, eightfold and 21%. Four more cases have no calculated rate. Nearly all the rates are of silanes and germanes, and none is of Mo, W, Ru, Rh or Ir, nor of an exchange between centres, a silylation, an addition to an oxo or a transfer of O.", "In 47 random cases with a rate, most of them small, a separate search from other random starts gave one over ten times higher in 1 (2%), by 300,000 times, and over ten times lower in 2.", "DFT refines only the potential's lowest saddle for a stage, unless that fails. "], "molecules": {"WO2Cl2": {"spin": "singlet", "charges_e": ["W +0.78"], "dipole_D": 1.84, "symmetry_number": 2}, "H2": {"spin": "singlet", "reacting_bonds": ["H–H 0.76 Å, order 1.00"], "dipole_D": 0.0, "symmetry_number": 2}, "W(OH)2Cl2": {"spin": "triplet", "other_spins_over_it_kJ_mol": {"singlet": {"ωB97M-V": 25.5, "PW6B95-D3(BJ)": 23.8, "PBE0-D3(BJ)": 34.7, "r²SCAN-D4": 26.5}}, "reacting_bonds": ["H–O 0.97 Å, order 0.94"], "charges_e": ["W +0.62"], "dipole_D": 1.54, "symmetry_number": 1}}, "the_parted_bond_in_the_product": "H–H 4.25 Å, order 0.00", "reaction_enthalpy_at_298_K_kJ_mol": {"ωB97M-V": 84.4, "PW6B95-D3(BJ)": 107.5, "PBE0-D3(BJ)": 93.6, "r²SCAN-D4": 136.0, "CCSD(T)": 141.9, "range": "57.5 kJ/mol, 51% of their mean size", "signs": "agree"}, "of_which_zero_point_kJ_mol": 25.2, "reaction_entropy_at_298_K_J_mol_K": -84.2, "ωB97M-V_reaction_free_energy_at_1_bar_kJ_mol": {"100 °C": 116.4, "200 °C": 125.9, "300 °C": 135.4, "400 °C": 145.0}, "paths": [{"whole_spin": "singlet", "tries": 192, "path": "The lowest found. A lower one may exist.", "stages": [{"saddle_between": "the reactants' complex and the product, by descents in DFT", "imaginary_mode_cm-1": "2106i", "enthalpy_over_the_free_reactants_at_298_K_kJ_mol": {"ωB97M-V": 249.4, "PW6B95-D3(BJ)": 243.5, "PBE0-D3(BJ)": 228.2, "r²SCAN-D4": 231.1, "CCSD(T)": 248.0, "range": "21.2 kJ/mol, 9% of their mean size", "signs": "agree"}, "of_which_zero_point_kJ_mol": 7.4, "entropy_at_298_K_J_mol_K": -126.8, "parting": ["H–H 1.11 Å, order 0.41"], "forming": ["H–O 1.24 Å, order 0.47", "H–O 1.24 Å, order 0.48"], "other_bonds_between_the_two": ["W–H 2.42 Å, order 0.18", "W–H 2.42 Å, order 0.18"], "charge_on_the_first_reactants_atoms_e": -0.1, "structure_Å": "W 0.00 0.00 0.00; Cl 0.34 1.55 1.59; Cl -2.04 -0.24 -0.90; O 1.26 0.06 -1.25; O 0.70 -1.56 0.45; H 1.64 -1.74 -0.33; H 1.90 -0.99 -1.12"}]}, {"whole_spin": "triplet", "tries": 240, "path": "None was found, which doesn't show that the reaction is slow."}], "rates": {"whole_spin": "singlet", "caution": "Some of these results are doubtful; see the notes after them.", "°C": [100, 200, 300, 400], "log10_rate_constant_cm3_per_molecule_and_s": {"ωB97M-V": [-45.2, -39.3, -34.9, -31.7], "PW6B95-D3(BJ)": [-44.6, -38.7, -34.4, -31.2], "PBE0-D3(BJ)": [-42.5, -37.0, -33.0, -30.0], "r²SCAN-D4": [-43.3, -37.4, -33.3, -30.3], "CCSD(T)": [-45.5, -39.2, -34.8, -31.6], "range": [3.0, 2.3, 1.9, 1.7]}, "ωB97M-V_log10_chance_per_collision": [-36.4, -30.6, -26.2, -23.0], "ωB97M-V_limited_at_300_°C_by": "a saddle", "ωB97M-V_tunnelling_factor_at_the_highest_saddle": [580.0, 14.0, 4.5, 2.7], "notes_on_the_results": {"caution": ["The triplet path has no rate, and may lie lower, so the real rate may be far higher than the one given."]}}, "doubts": ["A single product has to lose its energy in collisions, so at a reactor's low pressure the rate can be far lower, or the product may fall apart in another way.", "An open 5d shell has strong spin–orbit coupling, which is left out, and can move these energies by tens of kJ/mol.", "Some of these results are doubtful; see the notes after them."], "notes_on_the_results": {"doubts": ["The rate is the singlet path's, which the products in their lowest spins can reach only by a change of spin. That crossing wasn't calculated, and can make it far slower, unless they can first form in that spin at little cost.", "The triplet path has no rate, and may lie lower, so the real rate may be far higher than the one given."]}, "run_times": ["search over shapes, conformers and spins, with the learned potential OrbMol-v2, 3 runs (2 to 7 atoms): 12 to 46 s each on 4 vCPUs (AMD EPYC, Intel Xeon).", "ωB97X-D3(BJ) relaxations and vibrations, and single points in four functionals, in PySCF (5 atoms): 180 s on 8 vCPUs (AMD EPYC).", "ωB97X-D3(BJ) relaxations and vibrations, and single points in four functionals, in PySCF (2 atoms): 8 s on 4 vCPUs (AMD EPYC).", "ωB97X-D3(BJ) relaxations and vibrations, and single points in four functionals, in PySCF (7 atoms): 1,869 s on 16 vCPUs (AMD EPYC).", "search for a reaction's path, with the learned potential OrbMol-v2, 4 runs (7 atoms): 122 to 302 s each on 16 vCPUs (AMD EPYC, Intel Xeon).", "ωB97X-D3(BJ) saddle search and vibrations, and single points in four functionals, in PySCF (7 atoms): 664 s on 8 vCPUs (AMD EPYC).", "CCSD(T) in a triple-zeta basis, and MP2 in that and a quadruple-zeta one, in PySCF, 2 runs (5 to 7 atoms): 248 to 609 s each on 8 vCPUs (AMD EPYC).", "CCSD(T) in a triple-zeta basis, and MP2 in that and a quadruple-zeta one, in PySCF (2 atoms): 4 s on 4 vCPUs (AMD EPYC).", "CCSD(T) in a triple-zeta basis, and MP2 in that and a quadruple-zeta one, in PySCF (7 atoms): 1,920 s on 16 vCPUs (AMD EPYC)."]}